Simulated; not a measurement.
{"formula": "Gd3BiSn4O14", "space_group": "R-3m", "property": "Bader charges", "method": {"name": "r²SCAN, with Bader's analysis of the density", "program": "our DFT code", "known_error": "In our tests on over 100 crystals, our DFT code's and VASP's mean charges of an element differed by 0.01 e in the median, and by about 0.3 e at most, in perchlorates, where our DFT code's match a calculation with all the electrons."}, "notes": ["A Bader charge is not an oxidation state: in a salt it's usually smaller, and in an alloy it also counts how the atoms share the space.", "Our own script averages the atoms' charges, and gives any maximum of the density on a bond between two like atoms of a non-metal or metalloid to those atoms.", "The values leave out spin–orbit coupling.", "The remaining notes are on the crystal's structure and ground state.", "r²SCAN can choose the wrong magnetic order, or give one to a crystal that really has none."], "caution": "The crystal's structure or ground state is in some doubt; see the notes after the results.", "values": {"mean_charges_e": {"Gd": 2.21, "Bi": 1.99, "Sn": 2.58, "O": -1.35}, "mean_basin_volumes_Å3": {"Gd": 14.5, "Bi": 17.2, "Sn": 10.0, "O": 13.5}}, "structure": {"cell": {"a": 7.447, "c": 18.151}, "sites": [["Gd", "9d", 0.5, 0, 0.5], ["Bi", "3a", 0, 0, 0], ["Sn", "3b", 0, 0, 0.5], ["Sn", "9e", 0.5, 0, 0], ["O", "6c", 0, 0, 0.1278], ["O", "18h", 0.1382, 0.8618, 0.6959], ["O", "18h", 0.1398, 0.8602, 0.445]], "relaxed_in": "r²SCAN", "starting_structure": "a guess, made by putting other elements into another crystal's structure, and relaxing or resizing it with learned potentials"}, "ground_state": {"method": "r²SCAN", "program": "our DFT code", "energy_above_hull_meV_per_atom": 4, "magnetic_order": "ferrimagnetic", "kind_of_order_is_decided_in_this_method": false}, "notes_on_the_results": {"notes": ["The remaining notes are on the crystal's structure and ground state.", "The magnetic order is undecided, since the lowest states are too close to rank with confidence.", "The gap depends on the order: in r²SCAN and on the same k-points, another state, with opposed spins and no net moment, has a gap that is 0.05 eV wider.", "Without spin–orbit coupling, a wide gap in r²SCAN of an oxide of Bi is typically within about 10% of the measured edge of absorption."]}, "run_times": {"this_property": ["Our DFT code, r²SCAN single point with Bader charges (22 atoms, 128 k-points, spin-polarised): 51 s on 16 vCPUs (Intel Xeon)."]}}